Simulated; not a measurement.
{"material": "Pnma SrH₂(001) on P6₃mc ZnS(10-10) [4H polytype]", "family": "junctions of semiconductors and insulators", "design": {"substrate": "ZnS P6_3mc", "film": "SrH2", "fit": 1}, "method": "One abrupt interface between two stoichiometric slabs in vacuum, at 0 K, with the film strained to the substrate. Indices are on the axes of each space group's standard setting. Each crystal was relaxed beforehand in r²SCAN+rVV10 in VASP. The learned potential PET-MAD ranked its faces and endings, and with D3 chose the arrangement, and but for magnetic metals and some other magnets set the film's thinning and inner displacements and each slab's far face, which DFT holds as they are. r²SCAN+rVV10 in our DFT code (PAW, 480 eV, dipole correction) relaxed up to 6 Å on each side of the interface, and the same atoms of each slab alone, for up to three pairs of endings. The values are those of the pair with the highest work of separation less the cost of its two cuts, which is the potential's less what the bare slabs gain in DFT. Band edges are those of the unstrained bulk crystals in HSE06, plus any spin–orbit shift from r²SCAN in VASP, lined up by the atoms' potentials in each slab's middle, and followed to the interface along any field there.", "check_against_measurements": {"summary": "The valence offsets were compared with published measurements on 103 pairs, whatever face was measured, and the conduction offsets on 40, many of them derived from measured gaps. They were 0.91 and 0.93 eV off (root mean square). Half of the valence offsets were within 0.38 eV, but 19 missed by over 1 eV, and the worst by 3.9 eV. Sorted afterwards, those with a face that is said to be made neutral by a partly filled plane, or with a warning of a field, did no better than predicting no change, and those with a gap of over 6 eV were about 1.2 eV off. The work and the dipole are unchecked. About a fifth of the library was added after this comparison: most of its magnets, ordered alloys and semimetals, every crystal of over 24 atoms, and those with Pr, Nd or a noble gas.", "properties": {"valence offset": {"bar": "missed, with a mean error in a change of 0.92 eV, against a bar of 0.35 and 1.76 for predicting no change", "least_change_taken_as_resolved": "0.95 eV"}, "conduction offset": {"bar": "missed, with a mean error in a change of 0.70 eV, against a bar of 0.35 and 1.42 for predicting no change", "least_change_taken_as_resolved": "0.95 eV"}}}, "warnings": ["Nothing tests how far the two crystals would react in time, or whether this interface could be grown. Other faces, endings or oxygen contents can give very different values."], "caution": "Some of these results are doubtful; see the notes after them.", "substrate": {"formula": "ZnS", "space_group": "P6_3mc", "lattice_lengths_A": [3.796, 3.796, 12.425], "face": "(10-10)", "cells_in_the_ending": 1, "outer_planes_before_relaxing": "ZnS, Zn₂S₂ at 1.1 Å, ZnS at 2.2 Å", "on_the_relaxed_bare_face": "each element's outermost atom lies at a depth of 0.0 Å for S and 0.7 Å for Zn", "hse06_gap_eV": 3.44, "r2scan_rvv10_gap_without_spin_orbit_coupling_eV": 2.73, "spin_orbit_coupling_included": true, "bare_ionisation_energy_eV": 6.83, "bare_electron_affinity_eV": 3.39}, "film": {"formula": "SrH2", "space_group": "Pnma", "lattice_lengths_A": [6.319, 3.831, 7.287], "face": "(001)", "cells_in_the_ending": 1, "outer_planes_before_relaxing": "H, Sr at 0.5 Å, H at 0.8 Å, H at 1.8 Å", "on_the_relaxed_bare_face": "each element's outermost atom lies at a depth of 0.0 Å for H and 0.4 Å for Sr", "note": "The lattice lengths are the unstrained crystal's, and the bare levels the strained film's.", "hse06_gap_eV": 4.21, "r2scan_rvv10_gap_without_spin_orbit_coupling_eV": 3.66, "spin_orbit_coupling_included": true, "bare_ionisation_energy_eV": 4.95, "bare_electron_affinity_eV": 0.74}, "fit": "2 cells of SrH₂(001) on 1 of ZnS(10-10), with [010] along [1-210], in 47.2 Å² and 108 atoms; the film is strained by −0.9% and −1.7% in the plane and +0.9% along its normal", "values": {"valence_offset_eV": -0.87, "conduction_offset_eV": -0.11, "work_of_separation_J_per_m2": 1.15, "shortest_distance_across_A": 1.65, "interface_dipole_eV": -2.76, "alignment": "between types I and II, as the two conduction edges are nearly level"}, "standard_errors": {}, "definitions": {"valence_offset_eV": "The film's valence edge less the substrate's.", "conduction_offset_eV": "The film's conduction edge less the substrate's.", "work_of_separation_J_per_m2": "The energy to part the interface into two relaxed slabs, with the film still strained.", "shortest_distance_across_A": "The shortest distance between an atom of the substrate and one of the film.", "interface_dipole_eV": "How far joining raises the film's levels against the substrate's, from where a common vacuum level puts them."}, "search": ["the learned potential PET-MAD, with D3's dispersion, relaxed 32 placings, and has a work of separation of 1.14 J/m² for this one", "ZnS ends, before relaxing and in one cell of its face, in ZnS, Zn₂S₂ at 1.1 Å, ZnS at 2.2 Å", "SrH₂ ends, before relaxing and in one cell of its face, in H, Sr at 0.5 Å, H at 0.8 Å, H at 1.8 Å", "this ZnS is the 4H polytype, with four planes of anions to a repeat"], "other_endings": [], "bonding": "shortest distance across 1.65 Å (H–Zn, the film's atom first); contacts within 1.17 times their covalent radii and 0.7 Å of both atoms' shortest: H–Zn 4.2 per nm² at 1.65–1.71 Å, Sr–S 6.4 per nm² at 2.95–2.97 Å, Sr–Zn 2.1 per nm² at 3.61 Å", "structure": {"cell_A": [[3.796, 0.0, 0.0], [0.0, 12.425, 0.0], [0.0, 0.0, 50.4]], "symbols": "Zn S Zn Zn S S Zn S Zn S Zn Zn S S Zn S Zn S Zn Zn S S Zn S Zn S Zn Zn S S Zn S Zn S Zn Zn S S Zn S Zn S Zn Zn S S Zn S H Sr H H Sr H H Sr H H Sr H H Sr H H Sr H H Sr H H Sr H H Sr H H Sr H H Sr H H Sr H H Sr H H Sr H H Sr H H Sr H H Sr H H Sr H H Sr H H Sr H", "substrate_atoms": 48, "positions_from_the_learned_potential_A": [[3.8, 2.66, 7.35], [3.79, 0.62, 6.67], [1.89, 12.23, 7.73], [1.89, 6.01, 8.47], [1.9, 9.95, 7.8], [1.9, 3.84, 7.89], [3.79, 9.54, 8.94], [3.79, 7.03, 9.05], [1.9, 2.98, 10.18], [1.9, 0.69, 10.04], [3.79, 12.41, 11.2], [0.0, 6.2, 11.26], [3.8, 10.08, 11.22], [3.8, 3.87, 11.19], [1.9, 9.32, 12.3], [1.9, 6.99, 12.3], [0.0, 3.11, 13.4], [0.0, 0.78, 13.4], [1.9, 12.42, 14.49], [1.9, 6.21, 14.49], [1.9, 10.1, 14.49], [1.9, 3.89, 14.49], [3.8, 9.32, 15.59], [3.8, 6.99, 15.59], [1.9, 3.11, 16.68], [1.9, 0.78, 16.68], [0.0, 12.42, 17.78], [0.0, 6.21, 17.78], [0.0, 10.1, 17.78], [0.0, 3.89, 17.78], [1.9, 9.32, 18.87], [1.9, 6.99, 18.87], [0.0, 3.11, 19.97], [0.0, 0.78, 19.97], [1.9, 0.05, 21.12], [1.9, 6.18, 21.05], [1.9, 10.14, 21.04], [1.9, 3.87, 21.06], [0.0, 9.28, 22.03], [0.0, 6.97, 22.13], [1.9, 3.18, 23.29], [1.9, 0.81, 23.35], [3.79, 0.06, 24.5], [0.0, 6.15, 24.31], [0.0, 10.16, 24.19], [3.79, 3.88, 24.4], [1.9, 9.4, 25.17], [1.9, 7.07, 25.37], [0.0, 10.03, 43.73], [1.9, 5.17, 43.33], [1.89, 7.56, 43.24], [3.79, 5.89, 42.06], [3.79, 8.28, 41.88], [1.89, 3.81, 41.28], [1.89, 6.92, 40.27], [3.79, 5.15, 39.8], [3.79, 8.94, 39.51], [1.89, 4.56, 38.48], [1.89, 8.36, 38.16], [3.79, 6.58, 37.69], [3.79, 9.68, 36.64], [1.89, 5.26, 36.16], [1.89, 7.67, 35.84], [3.79, 5.84, 34.8], [3.79, 8.25, 34.49], [1.89, 3.82, 34.01], [1.9, 6.93, 32.96], [3.79, 5.15, 32.49], [3.79, 8.94, 32.17], [1.89, 4.56, 31.21], [1.89, 8.36, 30.92], [3.79, 6.68, 30.48], [0.01, 9.89, 29.18], [1.9, 5.3, 28.93], [1.9, 7.73, 28.68], [0.0, 5.84, 27.77], [0.0, 8.11, 27.35], [1.9, 3.7, 27.3], [0.0, 3.82, 43.73], [1.9, 11.38, 43.33], [1.89, 1.35, 43.24], [3.79, 12.1, 42.06], [3.79, 2.06, 41.88], [1.89, 10.03, 41.28], [1.89, 0.7, 40.27], [3.79, 11.36, 39.8], [3.79, 2.72, 39.51], [1.89, 10.78, 38.48], [1.89, 2.15, 38.16], [3.79, 0.36, 37.69], [3.79, 3.47, 36.64], [1.89, 11.47, 36.16], [1.89, 1.46, 35.84], [3.79, 12.05, 34.8], [3.79, 2.04, 34.49], [1.89, 10.04, 34.01], [1.9, 0.72, 32.96], [3.79, 11.36, 32.49], [3.79, 2.73, 32.17], [1.9, 10.78, 31.11], [1.89, 2.17, 30.74], [3.79, 0.25, 30.22], [3.79, 3.41, 29.47], [1.91, 11.45, 28.78], [1.9, 1.31, 28.34], [3.79, 0.22, 26.14], [0.0, 2.52, 27.04], [1.9, 9.85, 26.83]], "relaxed_positions_A": [[3.8, 2.66, 7.35], [3.79, 0.62, 6.67], [1.89, 12.23, 7.73], [1.89, 6.01, 8.47], [1.9, 9.95, 7.8], [1.9, 3.84, 7.89], [3.79, 9.54, 8.94], [3.79, 7.03, 9.05], [1.9, 2.98, 10.18], [1.9, 0.69, 10.04], [3.79, 12.41, 11.2], [0.0, 6.2, 11.26], [3.8, 10.08, 11.22], [3.8, 3.87, 11.19], [1.9, 9.32, 12.3], [1.9, 6.99, 12.3], [0.0, 3.11, 13.4], [0.0, 0.78, 13.4], [1.9, 12.42, 14.49], [1.9, 6.21, 14.49], [1.9, 10.1, 14.49], [1.9, 3.89, 14.49], [3.8, 9.32, 15.59], [3.8, 6.99, 15.59], [1.9, 3.11, 16.68], [1.9, 0.78, 16.68], [0.0, 12.42, 17.78], [0.0, 6.21, 17.78], [0.0, 10.1, 17.78], [0.0, 3.89, 17.78], [1.9, 9.32, 18.87], [1.9, 6.99, 18.87], [0.0, 3.11, 19.97], [0.0, 0.78, 19.97], [1.9, 0.04, 21.12], [1.9, 6.18, 21.05], [1.9, 10.13, 21.04], [1.9, 3.87, 21.06], [0.0, 9.28, 22.04], [0.0, 6.97, 22.12], [1.9, 3.17, 23.28], [1.9, 0.8, 23.35], [3.79, 0.06, 24.5], [0.0, 6.15, 24.3], [0.0, 10.16, 24.2], [3.8, 3.87, 24.39], [1.9, 9.4, 25.17], [1.9, 7.06, 25.35], [0.01, 10.03, 43.78], [1.9, 5.17, 43.37], [1.9, 7.56, 43.29], [3.79, 5.88, 42.11], [3.8, 8.27, 41.93], [1.89, 3.81, 41.32], [1.9, 6.91, 40.32], [3.79, 5.15, 39.84], [3.8, 8.93, 39.55], [1.9, 4.56, 38.52], [1.9, 8.36, 38.21], [3.79, 6.57, 37.73], [3.79, 9.68, 36.68], [1.9, 5.25, 36.21], [1.9, 7.67, 35.89], [3.8, 5.83, 34.85], [3.79, 8.25, 34.53], [1.9, 3.82, 34.06], [1.9, 6.93, 33.01], [3.79, 5.14, 32.53], [3.8, 8.94, 32.22], [1.9, 4.55, 31.24], [1.9, 8.37, 30.95], [3.79, 6.68, 30.5], [0.0, 9.88, 29.19], [1.9, 5.3, 28.98], [1.9, 7.74, 28.7], [0.0, 5.8, 27.77], [0.0, 8.08, 27.36], [1.9, 3.72, 27.34], [0.01, 3.82, 43.78], [1.9, 11.38, 43.37], [1.9, 1.35, 43.29], [3.79, 12.1, 42.11], [3.8, 2.06, 41.93], [1.89, 10.02, 41.32], [1.9, 0.7, 40.32], [3.79, 11.36, 39.84], [3.8, 2.72, 39.55], [1.9, 10.77, 38.52], [1.9, 2.14, 38.21], [3.79, 0.36, 37.73], [3.79, 3.47, 36.68], [1.9, 11.47, 36.21], [1.9, 1.46, 35.89], [3.8, 12.05, 34.85], [3.79, 2.04, 34.53], [1.9, 10.04, 34.06], [1.9, 0.72, 33.01], [3.79, 11.36, 32.53], [3.8, 2.73, 32.22], [1.9, 10.79, 31.12], [1.9, 2.16, 30.77], [3.8, 0.26, 30.24], [3.79, 3.42, 29.51], [1.9, 11.46, 28.78], [1.9, 1.33, 28.33], [3.79, 0.24, 26.13], [0.0, 2.56, 27.06], [1.9, 9.83, 26.82]], "largest_force_eV_per_A": 0.028}, "notes_on_the_results": {"warnings": ["The joined cell has rearranged, moving an atom of H in SrH₂ by 1.5 Å, and another search could end elsewhere.", "The crystals have begun to react or mix, and the values include that. These atoms have lost at least half of their shortest bonds to their own crystal, and are bonded to the other: 1 H of SrH₂ (from Sr to Zn)."]}, "run_times": ["structure search with the learned potential PET-MAD and D3 (108 atoms): 191 s on 16 vCPUs (AMD EPYC).", "r²SCAN+rVV10 potentials and edges of a bulk crystal in our DFT code, 2 runs (8 to 12 atoms): 6 to 7 s each on 16 vCPUs (AMD EPYC, Intel Xeon).", "HSE06 band edges of a bulk crystal in our DFT code, 2 runs (8 to 12 atoms): 5 to 20 s each on 16 vCPUs (AMD EPYC, Intel Xeon).", "r²SCAN+rVV10 relaxation of a slab in our DFT code, 3 runs (48 to 108 atoms): 33 to 185 s each on 16 vCPUs (AMD EPYC, Intel Xeon).", "r²SCAN+rVV10 single point of a slab in our DFT code, 3 runs (48 to 108 atoms): 22 to 62 s each on 16 vCPUs (AMD EPYC)."]}